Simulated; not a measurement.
{"formula": "Sr2RuRh3Si4", "space_group": "P-4m2", "property": "Bader charges", "method": {"name": "r²SCAN, with Bader's analysis of the density", "program": "our DFT code", "known_error": "In our tests on over 100 crystals, our DFT code's and VASP's mean charges of an element differed by 0.01 e in the median, and by about 0.3 e at most, in perchlorates, where our DFT code's match a calculation with all the electrons."}, "notes": ["Sites are numbered by element in the order of the structure's list, and are given only where an element's atoms differ by 0.05 e or more.", "A Bader charge is not an oxidation state: in a salt it's usually smaller, and in an alloy it also counts how the atoms share the space.", "Our own script averages the atoms' charges, and gives any maximum of the density on a bond between two like atoms of a non-metal or metalloid to those atoms.", "Electrons between the atoms, as in an electride, count as an atom's unless the density has a maximum there."], "structure": {"cell": {"a": 4.145, "c": 10.523}, "sites": [["Sr", "2g", 0, 0.5, 0.2475], ["Ru", "1a", 0, 0, 0], ["Rh", "1b", 0.5, 0.5, 0], ["Rh", "1c", 0.5, 0.5, 0.5], ["Rh", "1d", 0, 0, 0.5], ["Si", "2g", 0, 0.5, 0.613], ["Si", "2g", 0, 0.5, 0.8924]], "relaxed_in": "r²SCAN", "starting_structure": "a guess, made by putting other elements into another crystal's structure, and relaxing or resizing it with learned potentials"}, "values": {"mean_charges_e": {"Sr": 1.39, "Ru": -0.98, "Rh": -1.01, "Si": 0.31}, "charges_of_unlike_sites_e": {"Rh1": -1.08, "Rh2": -0.98, "Rh3": -0.97, "Si1": 0.28, "Si2": 0.33}, "mean_basin_volumes_Å3": {"Sr": 17.3, "Ru": 20.3, "Rh": 20.3, "Si": 16.3}}, "ground_state": {"method": "r²SCAN", "program": "our DFT code", "energy_above_hull_meV_per_atom": 0, "magnetic_order": "none"}, "run_times": {"this_property": ["Our DFT code, r²SCAN single point with Bader charges (10 atoms, 486 k-points): 51 s on 4 vCPUs (AMD EPYC)."]}}